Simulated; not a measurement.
{"series": "Ordered monolayers: R–SH → RS* + ½ H₂; bare Al(111); 4.15 molecules per nm²", "what_changes": "the tail", "about": "These values are gathered from the members' own records, and the series may have further members that aren't given here. A pair of members is compared in the methods that have both. The methods disagree on it if two put it in opposite orders, each by more than any stated margin, and it's otherwise too close to tell if one is within that margin. Signs are counted likewise. A percentage is null where the mean size is within the margin. Agreement between methods doesn't show that they're right.", "quantities": [{"quantity": "the energy of the equation, per molecule, in eV", "methods_and_checks": ["Plane-wave PAW DFT in VASP 6.6.1, at 0 K with no vibrations. rev-vdW-DF2 relaxed the structures, and r²SCAN+rVV10, optB88-vdW and BEEF-vdW are single points on those. This slab is thin: in single points with six more planes, three layers bound 0.05 to 0.14 eV (3 to 4%) more weakly, and their changes of work function were up to 0.1 eV (8%) more negative. These calculations missed our marks against measured monolayers, as their changes of work function are off by 69 to 87%, mostly too negative, and their energies are unchecked. A second, harder search of 55 random layers found a packing over 0.1 eV lower for 3 of them, by up to 0.3 eV (16%). It moved their changes of work function, which depend strongly on the packing, by about 0.14 eV (12%) on average, and by up to 1.6 eV."], "members": [{"member": "R = ethyl", "rev-vdW-DF2": -1.27, "r²SCAN+rVV10": -1.21, "optB88-vdW": -1.35, "BEEF-vdW": -1.07}, {"member": "R = butyl", "rev-vdW-DF2": -1.48, "r²SCAN+rVV10": -1.4, "optB88-vdW": -1.63, "BEEF-vdW": -1.25}, {"member": "R = pentafluorophenyl", "rev-vdW-DF2": -1.32, "r²SCAN+rVV10": -1.38, "optB88-vdW": -1.54, "BEEF-vdW": -1.15}, {"member": "R = phenyl", "rev-vdW-DF2": -1.4, "r²SCAN+rVV10": -1.37, "optB88-vdW": -1.55, "BEEF-vdW": -1.1}, {"member": "R = benzyl", "rev-vdW-DF2": -1.56, "r²SCAN+rVV10": -1.53, "optB88-vdW": -1.74, "BEEF-vdW": -1.31}, {"member": "R = octyl", "rev-vdW-DF2": -1.79, "r²SCAN+rVV10": -1.72, "optB88-vdW": -2.08, "BEEF-vdW": -1.52}, {"member": "R = 11-aminoundecyl", "rev-vdW-DF2": -2.15, "r²SCAN+rVV10": -2.09, "optB88-vdW": -2.56, "BEEF-vdW": -1.78}, {"member": "R = 11-hydroxyundecyl", "rev-vdW-DF2": -2.16, "r²SCAN+rVV10": -2.09, "optB88-vdW": -2.57, "BEEF-vdW": -1.83}, {"member": "R = undec-10-enyl", "rev-vdW-DF2": -2.04, "r²SCAN+rVV10": -1.98, "optB88-vdW": -2.42, "BEEF-vdW": -1.69}, {"member": "R = undecyl", "rev-vdW-DF2": -2.07, "r²SCAN+rVV10": -2.0, "optB88-vdW": -2.46, "BEEF-vdW": -1.72}, {"member": "R = 12,12,12-trifluorododecyl", "rev-vdW-DF2": -2.18, "r²SCAN+rVV10": -2.13, "optB88-vdW": -2.64, "BEEF-vdW": -1.89}, {"member": "R = biphenyl-4-yl", "rev-vdW-DF2": -1.77, "r²SCAN+rVV10": -1.75, "optB88-vdW": -2.06, "BEEF-vdW": -1.31}, {"member": "R = dodecyl", "rev-vdW-DF2": -2.17, "r²SCAN+rVV10": -2.09, "optB88-vdW": -2.59, "BEEF-vdW": -1.83}, {"member": "R = octadecyl", "rev-vdW-DF2": -2.61, "r²SCAN+rVV10": -2.55, "optB88-vdW": -3.25, "BEEF-vdW": -2.17}], "agreement": {"margin": 0.1, "all methods": {"on_each_member's_sign": {"agree": 14, "disagree": 0}, "on_each_pair's_order": {"agree": 71, "disagree": 0, "too_close_to_tell": 20}}, "r²SCAN+rVV10 against rev-vdW-DF2": {"on_each_member's_sign": {"agree": 14, "disagree": 0}, "on_each_pair's_order": {"agree": 75, "disagree": 0, "too_close_to_tell": 16}, "mean_difference": 0.0486, "mean_absolute_difference_as_percent_of_the_mean_size": 3.1, "mean_absolute_difference_in_changes_between_members_as_percent_of_their_mean_size": 7.5}, "optB88-vdW against rev-vdW-DF2": {"on_each_member's_sign": {"agree": 14, "disagree": 0}, "on_each_pair's_order": {"agree": 75, "disagree": 0, "too_close_to_tell": 16}, "mean_difference": -0.319, "mean_absolute_difference_as_percent_of_the_mean_size": 17.2, "mean_absolute_difference_in_changes_between_members_as_percent_of_their_mean_size": 37.7}, "BEEF-vdW against rev-vdW-DF2": {"on_each_member's_sign": {"agree": 14, "disagree": 0}, "on_each_pair's_order": {"agree": 71, "disagree": 0, "too_close_to_tell": 20}, "mean_difference": 0.311, "mean_absolute_difference_as_percent_of_the_mean_size": 16.8, "mean_absolute_difference_in_changes_between_members_as_percent_of_their_mean_size": 21.0}}}, {"quantity": "the change of work function, in eV", "methods_and_checks": ["Plane-wave PAW DFT in VASP 6.6.1, at 0 K with no vibrations. rev-vdW-DF2 relaxed the structures, and r²SCAN+rVV10, optB88-vdW and BEEF-vdW are single points on those. This slab is thin: in single points with six more planes, three layers bound 0.05 to 0.14 eV (3 to 4%) more weakly, and their changes of work function were up to 0.1 eV (8%) more negative. These calculations missed our marks against measured monolayers, as their changes of work function are off by 69 to 87%, mostly too negative, and their energies are unchecked. A second, harder search of 55 random layers found a packing over 0.1 eV lower for 3 of them, by up to 0.3 eV (16%). It moved their changes of work function, which depend strongly on the packing, by about 0.14 eV (12%) on average, and by up to 1.6 eV."], "members": [{"member": "R = ethyl", "rev-vdW-DF2": -0.94, "r²SCAN+rVV10": -1.04, "optB88-vdW": -0.89, "BEEF-vdW": -0.85}, {"member": "R = butyl", "rev-vdW-DF2": -0.84, "r²SCAN+rVV10": -0.93, "optB88-vdW": -0.79, "BEEF-vdW": -0.77}, {"member": "R = pentafluorophenyl", "rev-vdW-DF2": 1.08, "r²SCAN+rVV10": 0.95, "optB88-vdW": 1.17, "BEEF-vdW": 1.2}, {"member": "R = phenyl", "rev-vdW-DF2": -0.65, "r²SCAN+rVV10": -0.75, "optB88-vdW": -0.6, "BEEF-vdW": -0.59}, {"member": "R = benzyl", "rev-vdW-DF2": -0.75, "r²SCAN+rVV10": -0.83, "optB88-vdW": -0.7, "BEEF-vdW": -0.69}, {"member": "R = octyl", "rev-vdW-DF2": -0.89, "r²SCAN+rVV10": -0.98, "optB88-vdW": -0.84, "BEEF-vdW": -0.82}, {"member": "R = 11-aminoundecyl", "rev-vdW-DF2": -1.45, "r²SCAN+rVV10": -1.56, "optB88-vdW": -1.4, "BEEF-vdW": -1.35}, {"member": "R = 11-hydroxyundecyl", "rev-vdW-DF2": -0.99, "r²SCAN+rVV10": -1.08, "optB88-vdW": -0.92, "BEEF-vdW": -0.89}, {"member": "R = undec-10-enyl", "rev-vdW-DF2": -0.52, "r²SCAN+rVV10": -0.6, "optB88-vdW": -0.47, "BEEF-vdW": -0.45}, {"member": "R = undecyl", "rev-vdW-DF2": -0.82, "r²SCAN+rVV10": -0.91, "optB88-vdW": -0.77, "BEEF-vdW": -0.75}, {"member": "R = 12,12,12-trifluorododecyl", "rev-vdW-DF2": 0.89, "r²SCAN+rVV10": 0.82, "optB88-vdW": 0.95, "BEEF-vdW": 0.99}, {"member": "R = biphenyl-4-yl", "rev-vdW-DF2": -0.7, "r²SCAN+rVV10": -0.8, "optB88-vdW": -0.64, "BEEF-vdW": -0.62}, {"member": "R = dodecyl", "rev-vdW-DF2": -0.83, "r²SCAN+rVV10": -0.91, "optB88-vdW": -0.77, "BEEF-vdW": -0.76}, {"member": "R = octadecyl", "rev-vdW-DF2": -0.95, "r²SCAN+rVV10": -1.05, "optB88-vdW": -0.9, "BEEF-vdW": -0.88}], "agreement": {"margin": 0.3, "all methods": {"on_each_member's_sign": {"agree": 14, "disagree": 0}, "on_each_pair's_order": {"agree": 40, "disagree": 0, "too_close_to_tell": 51}}, "r²SCAN+rVV10 against rev-vdW-DF2": {"on_each_member's_sign": {"agree": 14, "disagree": 0}, "on_each_pair's_order": {"agree": 42, "disagree": 0, "too_close_to_tell": 49}, "mean_difference": -0.0936, "mean_absolute_difference_as_percent_of_the_mean_size": 10.7, "mean_absolute_difference_in_changes_between_members_as_percent_of_their_mean_size": 2.5}, "optB88-vdW against rev-vdW-DF2": {"on_each_member's_sign": {"agree": 14, "disagree": 0}, "on_each_pair's_order": {"agree": 41, "disagree": 0, "too_close_to_tell": 50}, "mean_difference": 0.0564, "mean_absolute_difference_as_percent_of_the_mean_size": 6.4, "mean_absolute_difference_in_changes_between_members_as_percent_of_their_mean_size": 1.6}, "BEEF-vdW against rev-vdW-DF2": {"on_each_member's_sign": {"agree": 14, "disagree": 0}, "on_each_pair's_order": {"agree": 41, "disagree": 0, "too_close_to_tell": 50}, "mean_difference": 0.0807, "mean_absolute_difference_as_percent_of_the_mean_size": 9.2, "mean_absolute_difference_in_changes_between_members_as_percent_of_their_mean_size": 3.0}}}]}